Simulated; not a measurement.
{"film": "amorphous In–Ga–Zn oxide (In:Ga:Zn = 1:4:1)", "defect": "an oxygen vacancy", "series": "Oxygen vacancies in amorphous In–Ga–Zn oxide (In:Ga:Zn = 1:4:1), from site to site", "method": "Plane-wave PAW DFT in our DFT code, at the one k-point (¼, ¼, ¼) and at the film's own fixed lattice. r²SCAN found the structures, with the middle of a smooth cutoff at 330 eV in the searches and then at 540 eV. HSE06, DD-PBE0 and HISS are single points at those structures, at 510 eV. DD-PBE0 has 1/ε∞ = 0.294 of exact exchange, by the film's calculated ε∞, and HISS is a double range-separated hybrid. An even number of electrons was relaxed without spin, and then tested for a lower magnetic state in r²SCAN, but in the hybrids only at saddles with a narrow gap. \"HSE06, relaxed\" is no single point, but has each structure converged again in HSE06. At each charge DFT relaxed starting structures about the site, and for a full shell that stayed there a learned potential proposed more. The lowest form at the site was taken, which needn't be the lowest in the cell. Where hops were searched, it then settled, step by step, into any lower minimum that it reaches with its electrons kept, either over less than 0.2 eV or, if that minimum is no hop away, by a way no higher than its lowest hop. Values are for the settled form unless they say otherwise. A vacancy lies at that O site of the perfect film which is left over when all O are matched to those by the least movement, so it can move while trapped electrons stay on some of the same metals. An ionised one often settles at another site, and its main level then includes that move. Annealing, which wasn't done, would let an ionised one find lower sites and the glass close up further about it, and so raise its levels. A hop moves an O or H by over 1.5 Å to another site, or changes what an H is bonded to. It keeps any trapped electrons at every minimum and saddle on its way, and in r²SCAN has a barrier back of at least 0.15 eV. Its barrier is r²SCAN's highest saddle over the start, with no zero-point energy or correction for images. Where it has several, those within 0.1 eV of that one were tested too, and some lower ones, as where its prefactor is large. Its rate adds the waiting time over any of them that lengthens the wait by a quarter or more in some method. An untested one may still be the slowest. A rate is along that one way, and counts no time in any minimum but the start. A hop's end may fall further. A single hop may be undone, so these aren't the activation energies of diffusion. Climbing-image nudged elastic bands (NEBs) ran towards the likeliest neighbouring minima. A saddle was sought at each hump, and any that converged was relaxed down both sides, until saddles, or NEBs with no hump, joined the two ends, or a few rounds had run. The lowest hops found are given, with each sort of end in turn. Rates are from harmonic transition-state theory with quantum modes and no thermal expansion, times Skodje and Truhlar's tunnelling factor for a parabolic barrier. A prefactor is one saddle's rate divided by exp(−barrier/kT), so it includes the zero-point energy, which the barrier leaves out. Every method's rate has r²SCAN's prefactor, in which any other mode within 15 cm⁻¹ of zero counts as 15. The modes are the whole cell's, at the lower cutoff. Structures and charges are r²SCAN's. In, Ga and Zn count as bonded to O within 2.65, 2.35 and 2.5 Å, and to H within 2.45, 2.2 and 2.25. A bond to O is broken or made if it passes that by 0.15 Å on both sides. Coordinates are in Å from the O, the vacant site, the H or the middle of two H.", "film's_making": "The film is modelled by 8 cubic, periodic and stoichiometric cells of 174 atoms, with no surface and no hydrogen of their own. A learned potential cooled each from a melt, at 10 K/ps from 1,900 to 700 K, at no pressure. r²SCAN relaxed the cells to zero pressure, though a cube keeps a shear stress of about 1 GPa, and aged them: it put a vacancy (neutral, and +2) or a proton at each O, or a hydride beside each metal atom, relaxed, undid that and relaxed again, and kept any form that was over 0.04 eV lower with no O–O or metal–metal bond. A wider search can still find lower ones. A sputtered or ALD film isn't made so, and its structure may differ.", "known_errors": "At 34 sites r²SCAN's search was repeated with twice the effort and another seed. Of their 50 lowest barriers, 37 stayed within 0.05 eV. The rest moved by a median of 24%, and three several-fold, mostly as the defect began in another form. At the full cutoff and with opposite finite differences, 12 hops' r²SCAN prefactors moved by 0.08 of a decade (root mean square; 20%), but the harmonic approximation itself wasn't tested. Converged again in cells eight times as large, in r²SCAN at the lower cutoff, 61 barriers moved by 0.10 eV (root mean square; 12% of their mean), and most where the defect rearranges the film widely. Nine more had saddles whose filled level lay over r²SCAN's conduction edge or within 0.3 eV of it, and at least four of those ionised. Even with their electrons kept at the defect, the nine fell by 25% on average (17% in HSE06 at those structures), and two by over 75%. At the same structures, 31 r²SCAN barriers differed in VASP by 0.05 eV (root mean square; 6%). Against the RPA at the same structures, 36 barriers of defects with H were on average 12% lower in r²SCAN, and 7 to 8% in HSE06 and DD-PBE0, while HISS's scattered by 12%. For 24 of bare vacancies, the root mean square difference was 5% in HSE06 and DD-PBE0, 10% in r²SCAN and 14% in HISS. ", "lab_check": "We found no measured barrier or rate that is known to be this defect's, so these values are unchecked. Models of films' anneals and transistors' drift that were built on like calculations have missed their tests against measurements.", "cell": {"atoms": "In12 Ga48 Zn12 O102", "side_Å": 12.87, "film's_density_g/cm³": 5.53}, "site": "cell 4, site 149 (InGa2Zn), an O that was chosen at random, apart from its cell's others", "charges": [{"charge": "+2", "start": {"vacant_O_site_in_the_perfect_film": {"its_metals_(and_how_many_O_each_has)": "Ga at 1.84 Å (4 O), Zn at 1.97 Å (5 O), Ga at 2.04 Å (6 O), In at 2.23 Å (6 O)", "Bader_charge_e": -1.31, "electron's_potential_energy_over_the_mean_at_O_eV": -0.03}}, "search": "12 relaxations at neighbouring places, 63 NEBs and 71 saddles", "hops": [{"hop": "the vacancy moves", "saddles_on_the_way": 1, "film's_change": {"furthest_move": "O by 2.30 Å", "move_over_0.5_Å": "6 O and 3 Ga", "bonds_broken": "2 In–O and 2 Ga–O", "bonds_made": "1 In–O, 2 Ga–O and 1 Zn–O"}, "saddle": {"its_unstable_mode_moves_most": "O", "moving_O's_metals": "Ga at 1.85 Å (5 O), In at 2.04 Å (5 O), Zn at 2.17 Å (5 O)", "atoms_within_3.5_Å_of_the_moving_O_xyz": "O 0.00 0.00 0.00; Ga -0.98 1.24 -0.96; In 0.73 -1.89 -0.25; Zn 0.44 1.29 1.69; O 0.16 2.49 0.05; Ga -1.65 -0.98 1.81; O 2.22 -1.24 1.13; O -1.20 0.71 2.52; O -0.61 -2.58 1.31; O -2.14 0.01 -2.04; In 1.97 1.96 -1.20; O -2.61 1.73 -0.20; O -0.17 1.88 -2.51; O -1.03 -2.71 -1.38; O -3.00 -0.98 0.56", "imaginary_wavenumber_cm⁻¹": 103}, "end": {"metals_about_the_emptied_site": "InGa2Zn"}, "end_over_the_start_eV": {"r²SCAN": -0.16, "HSE06": -0.16, "DD-PBE0": -0.17, "HISS": -0.13, "HSE06, relaxed": -0.18}, "barrier_eV": {"r²SCAN": 0.57, "HSE06": 0.63, "DD-PBE0": 0.64, "HISS": 0.67, "HSE06, relaxed": 0.63}, "barrier's_range_across_methods": {"eV": 0.1, "percent_of_their_mean": 16}, "zero-point_change_eV": -0.02, "rates": {"100 °C": {"prefactor_THz": 29.0, "log10_of_the_rate_per_second": {"r²SCAN": 5.8, "HSE06": 5.0, "DD-PBE0": 4.8, "HISS": 4.4, "HSE06, relaxed": 4.9}, "range_in_decades": 1.3}, "250 °C": {"prefactor_THz": 29.0, "log10_of_the_rate_per_second": {"r²SCAN": 8.0, "HSE06": 7.4, "DD-PBE0": 7.3, "HISS": 7.0, "HSE06, relaxed": 7.4}, "range_in_decades": 1.0}, "400 °C": {"prefactor_THz": 29.0, "log10_of_the_rate_per_second": {"r²SCAN": 9.2, "HSE06": 8.8, "DD-PBE0": 8.7, "HISS": 8.4, "HSE06, relaxed": 8.7}, "range_in_decades": 0.7}}}, {"hop": "the vacancy moves", "saddles_on_the_way": 1, "film's_change": {"furthest_move": "O by 2.17 Å", "move_over_0.5_Å": "7 O, 2 Ga and 1 Zn", "bonds_broken": "2 Ga–O and 2 Zn–O", "bonds_made": "1 In–O, 2 Ga–O and 4 Zn–O"}, "saddle": {"its_unstable_mode_moves_most": "O", "moving_O's_metals": "Ga at 1.78 Å (4 O), In at 1.99 Å (5 O)", "atoms_within_3.5_Å_of_the_moving_O_xyz": "O 0.00 0.00 0.00; Ga -1.37 0.74 0.86; In 1.33 -0.22 -1.47; O -0.33 -1.27 -2.56; O 2.89 0.26 -0.03; O -0.77 2.38 1.62; O -2.86 0.78 -0.20; O 1.52 -0.08 2.57; Zn 1.00 2.61 1.06; Ga -1.27 -2.41 -1.52; O -1.85 0.20 2.58; O 1.37 1.68 -2.46; O -2.58 -2.22 -0.20; Ga -0.21 2.76 -2.07", "imaginary_wavenumber_cm⁻¹": 133}, "end": {"metals_about_the_emptied_site": "InGa2Zn"}, "end_over_the_start_eV": {"r²SCAN": 0.1, "HSE06": 0.07, "DD-PBE0": 0.05, "HISS": 0.09, "HSE06, relaxed": 0.09}, "barrier_eV": {"r²SCAN": 0.69, "HSE06": 0.64, "DD-PBE0": 0.63, "HISS": 0.65, "HSE06, relaxed": 0.66}, "barrier's_range_across_methods": {"eV": 0.06, "percent_of_their_mean": 9}, "zero-point_change_eV": 0.02, "rates": {"100 °C": {"prefactor_THz": 0.2, "log10_of_the_rate_per_second": {"r²SCAN": 2.0, "HSE06": 2.6, "DD-PBE0": 2.8, "HISS": 2.6, "HSE06, relaxed": 2.4}, "range_in_decades": 0.8}, "250 °C": {"prefactor_THz": 0.21, "log10_of_the_rate_per_second": {"r²SCAN": 4.7, "HSE06": 5.1, "DD-PBE0": 5.2, "HISS": 5.1, "HSE06, relaxed": 5.0}, "range_in_decades": 0.5}, "400 °C": {"prefactor_THz": 0.22, "log10_of_the_rate_per_second": {"r²SCAN": 6.2, "HSE06": 6.5, "DD-PBE0": 6.6, "HISS": 6.5, "HSE06, relaxed": 6.4}, "range_in_decades": 0.4}}}, {"hop": "the vacancy moves", "saddles_on_the_way": 1, "film's_change": {"furthest_move": "O by 2.60 Å", "move_over_0.5_Å": "3 O and 1 Ga", "bonds_broken": "2 Ga–O", "bonds_made": "1 In–O, 2 Ga–O and 2 Zn–O"}, "saddle": {"its_unstable_mode_moves_most": "O", "moving_O's_metals": "Ga at 1.80 Å (4 O), Ga at 2.04 Å (5 O)", "atoms_within_3.5_Å_of_the_moving_O_xyz": "O 0.00 0.00 0.00; Ga 0.44 -0.44 1.69; Ga -1.54 0.74 -1.11; Ga 0.95 1.77 -1.24; O -0.21 0.57 -2.47; O -0.71 2.37 -0.61; O 1.44 -2.05 1.04; In 2.55 -1.15 -0.63; O 0.79 1.27 2.45; O 0.87 -2.17 -1.67; O -2.58 -0.77 -1.04; Ga 0.23 -3.00 -0.15; O 2.53 0.71 -1.60; Ga 0.23 -1.10 -3.07; O -0.61 -0.77 3.16; O -1.42 -3.07 0.74; Ga -2.87 -1.91 0.40; O 2.03 2.83 -0.02", "imaginary_wavenumber_cm⁻¹": 105}, "end": {"metals_about_the_emptied_site": "Ga3"}, "end_over_the_start_eV": {"r²SCAN": -0.2, "HSE06": -0.1, "DD-PBE0": -0.1, "HISS": 0.0, "HSE06, relaxed": -0.08}, "barrier_eV": {"r²SCAN": 0.83, "HSE06": 0.93, "DD-PBE0": 0.96, "HISS": 1.06, "HSE06, relaxed": 0.96}, "barrier's_range_across_methods": {"eV": 0.22, "percent_of_their_mean": 23}, "zero-point_change_eV": -0.04, "rates": {"100 °C": {"prefactor_THz": 3.9, "log10_of_the_rate_per_second": {"r²SCAN": 1.3, "HSE06": 0.0, "DD-PBE0": -0.4, "HISS": -1.7, "HSE06, relaxed": -0.3}, "range_in_decades": 3.0}, "250 °C": {"prefactor_THz": 3.2, "log10_of_the_rate_per_second": {"r²SCAN": 4.5, "HSE06": 3.5, "DD-PBE0": 3.2, "HISS": 2.3, "HSE06, relaxed": 3.3}, "range_in_decades": 2.1}, "400 °C": {"prefactor_THz": 2.9, "log10_of_the_rate_per_second": {"r²SCAN": 6.2, "HSE06": 5.5, "DD-PBE0": 5.3, "HISS": 4.6, "HSE06, relaxed": 5.3}, "range_in_decades": 1.7}}}]}, {"charge": "0", "start": {"vacant_O_site_in_the_perfect_film": {"its_metals_(and_how_many_O_each_has)": "Ga at 1.84 Å (4 O), Zn at 1.97 Å (5 O), Ga at 2.04 Å (6 O), In at 2.23 Å (6 O)", "Bader_charge_e": -1.31, "electron's_potential_energy_over_the_mean_at_O_eV": -0.03}, "trapped_electrons": {"of_the_highest_filled_level": "Ga with 3 O has 25% (and gains 0.80 e), Zn with 3 O has 19% (and gains 0.36 e)", "closest_of_those_metals": "Ga–Zn at 2.47 Å, against 3.18 in the perfect film"}}, "search": "13 relaxations at neighbouring places, 16 NEBs and 15 saddles", "ionising": "It can give electrons to the conduction band. In r²SCAN the lowest such way found has its top 1.32 eV over the start. That is only an upper bound, and has no rate, since the band lies well over its true edge at this k-point. That way is lower than any hop that was found at this charge, so in r²SCAN it would probably ionise first.", "hops": [{"hop": "the vacancy moves", "saddles_on_the_way": 1, "film's_change": {"furthest_move": "O by 2.43 Å", "move_over_0.5_Å": "1 O", "bonds_broken": "1 In–O and 1 Ga–O", "bonds_made": "1 Ga–O and 1 Zn–O"}, "saddle": {"its_unstable_mode_moves_most": "O", "moving_O's_metals": "Ga at 1.88 Å (5 O), In at 2.07 Å (5 O), Zn at 2.20 Å (4 O)", "atoms_within_3.5_Å_of_the_moving_O_xyz": "O 0.00 0.00 0.00; Ga -1.11 1.24 -0.88; In 0.68 -1.94 -0.25; Zn 0.10 1.15 1.87; O -0.01 2.44 0.23; Ga -1.65 -1.12 1.72; In 1.83 1.78 -0.95; O 2.16 -1.32 1.19; O -2.24 -0.04 -1.91; O -0.67 -2.74 1.26; O -2.73 1.65 -0.02; O -0.56 1.92 -2.55; O -1.14 -2.74 -1.38; O -3.10 -1.05 0.58; O 3.24 -0.25 -1.21", "imaginary_wavenumber_cm⁻¹": 274}, "end": {"trapped_electrons": {"of_the_highest_filled_level": "In with 5 O has 15% (and gains 0.42 e), In with 5 O has 14% (and gains 0.46 e)", "closest_of_those_metals": "In–In at 3.46 Å, against 3.82 in the perfect film"}, "metals_about_the_emptied_site": "In2Ga2"}, "end_over_the_start_eV": {"r²SCAN": 0.55, "HSE06": 0.54, "DD-PBE0": 0.58, "HISS": 0.7, "HSE06, relaxed": 0.56}, "barrier_eV": {"r²SCAN": 1.75, "HSE06": 2.09, "HSE06, relaxed": 2.09}, "barrier's_range_across_methods": {"eV": 0.34, "percent_of_their_mean": 17}, "zero-point_change_eV": -0.09, "notes": ["At the saddle, in DD-PBE0 and HISS, the electrons lie in the conduction band, so there is no value.", "At the saddle, in r²SCAN, HSE06 and relaxed HSE06, the highest filled level lies over the conduction edge or within 0.3 eV of it, so in a larger cell the band may take its electrons.", "At the saddle, in DD-PBE0 and HISS, two electrons are unpaired, though the structure was found without spin.", "At the saddle, the program warns of gap_may_close in HSE06, DD-PBE0, HISS and relaxed HSE06."]}, {"hop": "the vacancy moves", "saddles_on_the_way": 1, "film's_change": {"furthest_move": "O by 2.84 Å", "move_over_0.5_Å": "1 O", "bonds_broken": "2 Ga–O", "bonds_made": "2 Ga–O and 1 Zn–O"}, "saddle": {"its_unstable_mode_moves_most": "O", "moving_O's_metals": "Zn at 2.02 Å (4 O), Ga at 2.06 Å (4 O), In at 2.10 Å (5 O)", "atoms_within_3.5_Å_of_the_moving_O_xyz": "O 0.00 0.00 0.00; Zn -0.87 1.62 0.83; Ga 1.16 -0.10 1.70; In -0.55 -1.21 -1.62; Ga 2.56 -0.34 -0.50; O -0.27 -1.03 2.43; O 0.82 1.71 1.98; O -0.58 0.70 -2.63; Ga -2.65 -0.67 0.59; O -1.72 -2.26 0.05; O -1.01 2.76 -0.92; O 2.21 0.27 -2.26; In 0.93 2.20 -2.14; Zn -0.55 -2.87 1.79", "imaginary_wavenumber_cm⁻¹": 300}, "end": {"trapped_electrons": {"of_the_highest_filled_level": "Ga with 3 O has 21% (and gains 0.70 e), Ga with 3 O has 15% (and gains 0.50 e)", "closest_of_those_metals": "Ga–Ga at 2.47 Å, against 3.01 in the perfect film"}, "metals_about_the_emptied_site": "InGa2"}, "end_over_the_start_eV": {"r²SCAN": 0.18, "HSE06": 0.25, "DD-PBE0": 0.26, "HISS": 0.33, "HSE06, relaxed": 0.27}, "barrier_eV": {"r²SCAN": 2.59, "HSE06": 2.88, "DD-PBE0": 3.05, "HISS": 3.37, "HSE06, relaxed": 2.91}, "barrier's_range_across_methods": {"eV": 0.79, "percent_of_their_mean": 27}, "zero-point_change_eV": -0.09, "rates": {"100 °C": {"prefactor_THz": 300.0, "log10_of_the_rate_per_second": {"r²SCAN": -20.4, "HSE06": -24.5, "DD-PBE0": -26.7, "HISS": -31.0, "HSE06, relaxed": -24.8}, "range_in_decades": 10.6}, "250 °C": {"prefactor_THz": 210.0, "log10_of_the_rate_per_second": {"r²SCAN": -10.6, "HSE06": -13.5, "DD-PBE0": -15.0, "HISS": -18.2, "HSE06, relaxed": -13.7}, "range_in_decades": 7.6}, "400 °C": {"prefactor_THz": 180.0, "log10_of_the_rate_per_second": {"r²SCAN": -5.1, "HSE06": -7.3, "DD-PBE0": -8.6, "HISS": -11.0, "HSE06, relaxed": -7.5}, "range_in_decades": 5.9}}, "notes": ["At the saddle, in DD-PBE0 and HISS, two electrons are unpaired, though the structure was found without spin."]}]}], "note_on_the_runs": "A run of rough relaxations has up to four, with the time of all and the steps of the longest.", "run_times": ["rough r²SCAN relaxations of a search, in our DFT code, 7 runs (173 atoms): 72 to 826 s each on 4 vCPUs (AMD EPYC, Intel Xeon).", "rough r²SCAN bands, with their saddles and descents, in our DFT code, 79 runs (173 atoms): 176 to 4,417 s each on 4 vCPUs (AMD EPYC, Intel Xeon).", "r²SCAN saddle search and single point, in our DFT code, 6 runs (173 atoms): 401 to 1,181 s each on 8 vCPUs (AMD EPYC, Intel Xeon).", "single points in HSE06, DD-PBE0, HISS, with the search for lower states, in our DFT code, 10 runs (173 atoms): 39 to 341 s each on one H100.", "HSE06 saddle search and single point, in our DFT code, 5 runs (173 atoms): 27 to 35 s each on one H100.", "r²SCAN relaxation and single point, in our DFT code, 5 runs (173 atoms): 149 to 772 s each on 8 vCPUs (AMD EPYC, Intel Xeon).", "HSE06 relaxation and single point, in our DFT code, 5 runs (173 atoms): 23 to 33 s each on one H100.", "the whole cell's rough r²SCAN force constants, by finite differences, in our DFT code, 7 runs (173 atoms): 179 to 234 s each on one H100."]}